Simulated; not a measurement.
{"formula": "Co2PtS4", "space_group": "Fd-3m", "property": "Bader charges", "method": {"name": "r²SCAN, with Bader's analysis of the density", "program": "our DFT code", "known_error": "In our tests on over 100 crystals, our DFT code's and VASP's mean charges of an element differed by 0.01 e in the median, and by about 0.3 e at most, in perchlorates, where our DFT code's match a calculation with all the electrons."}, "notes": ["A Bader charge is not an oxidation state: in a salt it's usually smaller, and in an alloy it also counts how the atoms share the space.", "Our own script averages the atoms' charges, and gives any maximum of the density on a bond between two like atoms of a non-metal or metalloid to those atoms.", "Electrons between the atoms, as in an electride, count as an atom's unless the density has a maximum there.", "The values leave out spin–orbit coupling."], "structure": {"origin_choice": 2, "cell": {"a": 9.507}, "sites": [["Co", "16c", 0, 0, 0], ["Pt", "8b", 0.375, 0.375, 0.375], ["S", "32e", 0.2356, 0.2356, 0.2356]], "relaxed_in": "r²SCAN", "starting_structure": "a guess, made by putting other elements into another crystal's structure, and relaxing or resizing it with learned potentials"}, "values": {"mean_charges_e": {"Co": 0.74, "Pt": 0.21, "S": -0.43}, "mean_basin_volumes_Å3": {"Co": 9.1, "Pt": 20.8, "S": 17.1}}, "ground_state": {"method": "r²SCAN", "program": "our DFT code", "energy_above_hull_meV_per_atom": 73, "magnetic_order": "none"}, "run_times": {"this_property": ["Our DFT code, r²SCAN single point with Bader charges (14 atoms, 432 k-points): 26 s on 4 vCPUs (AMD EPYC)."]}}